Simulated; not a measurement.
{"formula": "HfTi2Se", "space_group": "Cmcm", "property": "Bader charges", "method": {"name": "r²SCAN, with Bader's analysis of the density", "program": "our DFT code", "known_error": "In our tests on over 100 crystals, our DFT code's and VASP's mean charges of an element differed by 0.01 e in the median, and by about 0.3 e at most, in perchlorates, where our DFT code's match a calculation with all the electrons."}, "notes": ["A Bader charge is not an oxidation state: in a salt it's usually smaller, and in an alloy it also counts how the atoms share the space.", "Our own script averages the atoms' charges, and gives any maximum of the density on a bond between two like atoms of a non-metal or metalloid to those atoms.", "Electrons between the atoms, as in an electride, count as an atom's unless the density has a maximum there.", "The values leave out spin–orbit coupling."], "values": {"mean_charges_e": {"Hf": 0.65, "Ti": 0.56, "Se": -1.77}, "mean_basin_volumes_Å3": {"Hf": 19.0, "Ti": 14.3, "Se": 21.9}}, "structure": {"cell": {"a": 3.528, "b": 9.822, "c": 8.025}, "sites": [["Hf", "4c", 0, 0.051, 0.25], ["Ti", "8f", 0, 0.3607, 0.0423], ["Se", "4c", 0, 0.7677, 0.25]], "relaxed_in": "r²SCAN", "starting_structure": "a guess, made by putting other elements into another crystal's structure, and relaxing or resizing it with learned potentials"}, "ground_state": {"method": "r²SCAN", "program": "our DFT code", "energy_above_hull_meV_per_atom": 0, "magnetic_order": "none"}, "run_times": {"this_property": ["Our DFT code, r²SCAN single point with Bader charges (8 atoms, 600 k-points): 55 s on 4 vCPUs (AMD EPYC)."]}}